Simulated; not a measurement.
{"formula": "SrPtAl", "space_group": "P2_13", "property": "plasma frequency and Fermi velocity", "method": {"name": "r²SCAN", "program": "The DFT code and BoltzTraP2 26.3.1", "known_error": "In our tests on 28 metals, its plasma frequencies missed the measured ones by 13% in the median and were mostly too high, most of all in the magnets Fe and FeSn, at 1.7 and 2.6 times the measured."}, "notes": ["BoltzTraP2 interpolated the bands from 48 irreducible k-points. The sums over the Fermi surface are at 300 K, without spin–orbit coupling. The plasma frequency is Drude's, unscreened. All electrons are taken to have one mean free path λ, which isn't calculated. Correlations that make electrons heavier are left out."], "values": {"plasma_frequency_eV": 3.76, "rms_fermi_velocity_1e5_m_per_s": 5.87, "resistivity_times_mean_free_path_1e-16_ohm_m2": 22.6}, "structure": {"cell": {"a": 6.716}, "sites": [["Sr", "4a", 0.0937, 0.0937, 0.0937], ["Pt", "4a", 0.8265, 0.8265, 0.8265], ["Al", "4a", 0.4016, 0.4016, 0.4016]], "relaxed_in": "r²SCAN", "starting_structure": "a guess, made by putting other elements into another crystal's structure, and relaxing or resizing it with learned potentials"}, "ground_state": {"method": "r²SCAN", "program": "dft", "energy_above_hull_meV_per_atom": 0, "magnetic_order": "none"}, "notes_on_the_results": {"notes": ["On their own k-mesh, these sums have 0.40 states per eV and atom at the Fermi level."]}, "run_times": {"this_property": ["r²SCAN single point with band energies (12 atoms, 250 k-points, bands at 22 k-points): 45 s on 4 vCPUs (Intel Xeon).", "r²SCAN single point with band energies, 2 runs (12 atoms, 250 k-points): 14 s (bands at 48 k-points) and 38 s (bands at 320 k-points) on 16 vCPUs (Intel Xeon).", "BoltzTraP2, band interpolation and Boltzmann transport, 2 runs (12 atoms, 5 bands): 3 s (48 irreducible k-points) and 4 s (22 irreducible k-points) on 4 vCPUs (AMD EPYC).", "Together these used 17 vCPU-minutes."]}}